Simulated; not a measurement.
{"subject": "Diffusion of W's own atoms along the coincidence interface of W(001) with TiN(001)", "series": ["Solutes and the host's own atoms diffusing along the coincidence interface of W(001) with TiN(001), in which the moving element changes", "Diffusion of the host's own atoms along interfaces of W (bcc), in which the liner or cap changes"], "method": "Plane-wave PAW r²SCAN, at a cutoff of 510 eV, with no spin–orbit coupling, zero-point energy, tunnelling or entropy. The periodic cell has 143 sites and one defect, 9.0 Å from its images. Its size is fixed, as are the atoms at its second interface, 14.6 Å away through the W and 8.7 Å on the other side. The perfect crystal's cell has 128 sites, and meshes that are about as dense. A learned potential proposed the defect's forms and the hops between them, some of several atoms at once, from 4.5 Å into the W, where heights are negative, to 1.0 Å beyond the interface. An optimiser of ours then relaxed on r²SCAN's forces the forms that might be lowest, and the forms and saddles of the lowest routes, aiming at 0.03 eV/Å, on 5 k-points and with a Gaussian smearing of 0.25 eV. Those runs had no spin. For some lesser hop it found only a path that stays under the route's top, and no saddle. Hops in which atoms pass from site to site in a ring round the cell were left out. Each relaxed hop was traced from end to end, in steps that move no atom by more than about 1 Å, so a short one may have no points but its ends and its top. No frequencies were calculated. Each energy is a single point on 30 k-points, with a search for lower electronic states, extrapolated from a smearing of 0.15 eV. There the program solves a few k-points and interpolates to the rest, and the search's trials take a coarser mesh. The other methods are such single points on r²SCAN's deciding structures, on 30 k-points, scaled to their own volume of W: PBEsol (480 eV, lengths × 0.9952) and RPBE (480 eV, lengths × 1.0091). Lengths, charges and moments are r²SCAN's. A route is a chain of hops that carries the defect on without end, at least partly along the named direction, and its migration barrier is its highest point over that defect's lowest form. An activation energy adds the cost of forming that defect, with the host's atoms taken from or given to the perfect crystal.", "known_errors": "In random cases without a gap, a second search, twice as hard and on another potential, changed the easiest direction's value by 0.03 eV on average (2% of the mean value), and by over 0.1 eV in 4 of 32, and the other direction's by 0.02 eV on average (1% of the mean value), and by over 0.1 eV in 3 of 32. In tests, mostly of metals' grain boundaries, a new search in a cell of about twice the area changed the easiest direction's value by 0.15 eV on average (8% of the mean value), and by over 0.1 eV in 7 of 12, and the other direction's by 0.13 eV on average (6% of the mean value), and by over 0.1 eV in 3 of 11. One ordered boundary or interface at 0 K isn't a real one, which is more disordered and has many routes.", "lab_check": "This sort missed its lab check, of activation energies along wires' interfaces. Differences between liners or caps were off by 0.39 eV, or 128% of their measured size. Real liners and caps are often amorphous, and ours are crystals.", "clean_interface": {"method": "r²SCAN", "surface_cells_of_wire_and_partner": [8, 9], "angle_between_their_shortest_lattice_vectors_deg": 45.0, "wire_strain_percent": 0, "partner_principal_strains_percent": [-0.2, -0.2], "wire_thickness_A": 14.6, "partner_thickness_A": 8.7, "wire_atoms_in_a_full_layer": 8, "wire_atoms_added_at_the_interface": -1, "wires_outer_layers": [{"atoms": 7, "spacing_from_the_partners_first_layer_A": 2.14}], "pairs_across_the_interface": {"W-N": {"shortest_A": 2.17, "within_2.8_A": {"pairs_per_nm2": 8.7, "mean_A": 2.23}}, "W-Ti": {"shortest_A": 2.57, "within_3.86_A": {"pairs_per_nm2": 39.8, "mean_A": 3.21}}}, "work_of_separation_J_m2": 2.54, "parted_face": "The faces keep the interface's own arrangement or number of atoms, so they aren't both perfect.", "work_of_adhesion_against_a_perfect_face_J_m2": 2.47, "work_of_parting_one_layer_within_the_wire_J_m2": 5.62, "found_by": "learned potentials' searches over translations and the number of the wire's atoms, with the lowest forms relaxed in r²SCAN. The orientation and termination were chosen, and the interface was kept sharp."}, "doubts": ["Some of these results are doubtful; see the notes after them."], "in_the_perfect_crystal": [{"defect": "the W vacancy", "searched": {"PET-MAD": {"starts": 5, "forms": 1, "paths": 2}, "r²SCAN": {"forms": 1, "paths": 1}}, "forms": [{"form": "A", "emptiest_W_site_before_it_was_emptied": {"neighbours_A": {"W": [2.74, 2.74, 2.74, 2.74, 2.74, 2.74, 2.74, 2.74, 3.17, 3.17, 3.17, 3.17, 3.17, 3.17]}, "next_atom_beyond_those_A": 4.48, "Voronoi_volume_A3": 15.9}, "nearest_atom_to_that_site_now_A": 2.72, "over_the_lowest_form_eV": {"r²SCAN": 0.0}}], "formation_energy_eV": {"r²SCAN": 3.56, "PBEsol": 3.39, "RPBE": 3.18}, "main_hops": [{"hop": 1, "between_forms": ["A", "A"], "atoms_that_move_A": [["W", 2.7]], "W_at_the_top": {"neighbours_A": {"W": [2.67, 2.67, 2.67, 2.68, 2.68, 2.68]}, "next_atom_beyond_those_A": 3.37, "Voronoi_volume_A3": 19.6, "Bader_charge_e": 0.11}, "top_over_its_two_ends_eV": {"r²SCAN": [1.92, 1.92]}, "top_over_the_lowest_form_eV": {"r²SCAN": 1.92}}], "lowest_route_in_any_direction": {"hops_in_a_repeat": 1, "repeat_A": 2.74, "highest_hop": 1, "migration_barrier_eV": {"r²SCAN": 1.92, "PBEsol": 1.76, "RPBE": 1.69}}}, {"defect": "the W interstitial", "searched": {"PET-MAD": {"starts": 35, "forms": 3, "paths": 283}, "r²SCAN": {"forms": 3, "paths": 1, "further_tops_looked_at": 3}}, "forms": [{"form": "A", "W_atom_farthest_off_a_site": {"neighbours_A": {"W": [2.24, 2.29, 2.51, 2.64, 2.64, 2.77, 2.77]}, "next_atom_beyond_those_A": 3.02, "Voronoi_volume_A3": 14.1, "from_the_nearest_W_site_A": 1.12, "Bader_charge_e": -0.31}, "host_atoms_well_off_their_sites": 2, "over_the_lowest_form_eV": {"r²SCAN": 0.0}}, {"form": "B", "W_atom_farthest_off_a_site": {"neighbours_A": {"W": [2.23, 2.29, 2.51, 2.63, 2.64, 2.77, 2.78]}, "next_atom_beyond_those_A": 3.04, "Voronoi_volume_A3": 14.1, "from_the_nearest_W_site_A": 1.12, "Bader_charge_e": -0.31}, "host_atoms_well_off_their_sites": 2, "over_the_lowest_form_eV": {"r²SCAN": 0.0}}, {"form": "C", "W_atom_farthest_off_a_site": {"neighbours_A": {"W": [2.23, 2.29, 2.51, 2.63, 2.64, 2.76, 2.77]}, "next_atom_beyond_those_A": 3.02, "Voronoi_volume_A3": 14.1, "from_the_nearest_W_site_A": 1.12, "Bader_charge_e": -0.31}, "host_atoms_well_off_their_sites": 2, "over_the_lowest_form_eV": {"r²SCAN": 0.0}}], "formation_energy_eV": {"r²SCAN": 11.03, "PBEsol": 10.66, "RPBE": 10.24}, "main_hops": [{"hop": 1, "between_forms": ["C", "C"], "atoms_that_move_A": [["W", 1.17], ["W", 1.17], ["W", 0.89], ["W", 0.89]], "W_at_the_top": {"neighbours_A": {"W": [2.27, 2.27, 2.57, 2.57, 2.69, 2.71, 2.84, 2.84]}, "next_atom_beyond_those_A": 3.3, "Voronoi_volume_A3": 14.1, "Bader_charge_e": -0.35}, "top_over_its_two_ends_eV": {"r²SCAN": [0.07, 0.07]}, "top_over_the_lowest_form_eV": {"r²SCAN": 0.08}}], "lowest_route_in_any_direction": {"hops_in_a_repeat": 2, "repeat_A": 10.98, "highest_hop": 1, "migration_barrier_eV": {"r²SCAN": 0.08, "PBEsol": 0.04, "RPBE": 0.05}}}], "at_the_interface": [{"defect": "the W vacancy", "searched": {"PET-MAD": {"starts": 55, "forms": 26, "paths": 134}, "r²SCAN": {"forms": 9, "paths": 5, "further_tops_looked_at": 4}}, "forms": [{"form": "A", "emptiest_W_site_before_it_was_emptied": {"height_A": -1.08, "neighbours_A": {"N": [2.17], "W": [2.55, 2.55], "Ti": [2.57]}, "next_atom_beyond_those_A": 2.88, "Voronoi_volume_A3": 16.2}, "nearest_atom_to_that_site_now_A": 2.28, "over_the_lowest_form_eV": {"r²SCAN": 0.0}}, {"form": "B", "emptiest_W_site_before_it_was_emptied": {"height_A": -1.08, "neighbours_A": {"N": [2.17], "W": [2.55, 2.55], "Ti": [2.57]}, "next_atom_beyond_those_A": 2.88, "Voronoi_volume_A3": 16.2}, "nearest_atom_to_that_site_now_A": 1.79, "host_atoms_well_off_their_sites": 1, "over_the_lowest_form_eV": {"r²SCAN": 0.07}}, {"form": "C", "emptiest_W_site_before_it_was_emptied": {"height_A": -1.07, "neighbours_A": {"N": [2.18], "W": [2.58, 2.61, 2.76, 2.85], "Ti": [2.62, 2.94]}, "next_atom_beyond_those_A": 3.12, "Voronoi_volume_A3": 16.4}, "nearest_atom_to_that_site_now_A": 2.31, "over_the_lowest_form_eV": {"r²SCAN": 0.28}}, {"form": "D", "emptiest_W_site_before_it_was_emptied": {"height_A": -1.07, "neighbours_A": {"N": [2.17], "W": [2.58, 2.61, 2.76, 2.85], "Ti": [2.62, 2.93]}, "next_atom_beyond_those_A": 3.12, "Voronoi_volume_A3": 16.4}, "nearest_atom_to_that_site_now_A": 2.33, "over_the_lowest_form_eV": {"r²SCAN": 0.3}}, {"form": "E", "emptiest_W_site_before_it_was_emptied": {"height_A": -1.05, "neighbours_A": {"N": [2.38, 2.9], "W": [2.61, 2.72, 2.77, 2.79, 3.05, 3.11], "Ti": [2.62, 2.67]}, "next_atom_beyond_those_A": 3.16, "Voronoi_volume_A3": 15.7}, "nearest_atom_to_that_site_now_A": 2.49, "over_the_lowest_form_eV": {"r²SCAN": 0.44}}, {"form": "F", "emptiest_W_site_before_it_was_emptied": {"height_A": -1.08, "neighbours_A": {"N": [2.17]}, "next_atom_beyond_those_A": 2.62, "Voronoi_volume_A3": 16.6}, "nearest_atom_to_that_site_now_A": 2.31, "over_the_lowest_form_eV": {"r²SCAN": 0.57}}, {"form": "G", "emptiest_W_site_before_it_was_emptied": {"height_A": -2.63, "neighbours_A": {"W": [2.55, 2.58, 2.71, 2.72, 2.73, 2.73, 2.74, 3.13, 3.13, 3.14, 3.18, 3.21]}, "next_atom_beyond_those_A": 3.74, "Voronoi_volume_A3": 16.8}, "nearest_atom_to_that_site_now_A": 1.78, "host_atoms_well_off_their_sites": 1, "over_the_lowest_form_eV": {"r²SCAN": 1.87}}, {"form": "H", "emptiest_W_site_before_it_was_emptied": {"height_A": -2.63, "neighbours_A": {"W": [2.55, 2.58, 2.71, 2.72, 2.73, 2.73, 2.74, 3.13, 3.13, 3.14, 3.18, 3.21]}, "next_atom_beyond_those_A": 3.73, "Voronoi_volume_A3": 16.8}, "nearest_atom_to_that_site_now_A": 1.76, "host_atoms_well_off_their_sites": 1, "over_the_lowest_form_eV": {"r²SCAN": 1.87}}], "formation_energy_eV": {"r²SCAN": 0.44, "PBEsol": 0.63, "RPBE": 0.34}, "main_hops": [{"hop": 1, "between_forms": ["A", "G"], "atoms_that_move_A": [["W", 1.72]], "W_at_the_top": {"height_A": -1.68, "neighbours_A": {"N": [2.56], "W": [2.62, 2.62, 2.76, 2.89, 3.1, 3.16], "Ti": [2.94, 3.09]}, "next_atom_beyond_those_A": 3.42, "Voronoi_volume_A3": 19.4, "Bader_charge_e": 0.12}, "top_over_its_two_ends_eV": {"r²SCAN": [1.97, 0.1]}, "top_over_the_lowest_form_eV": {"r²SCAN": 1.97}}, {"hop": 2, "between_forms": ["C", "G"], "atoms_that_move_A": [["W", 2.06], ["W", 0.82]], "W_at_the_top": {"height_A": -1.7, "neighbours_A": {"W": [2.6, 2.6, 2.78, 2.79, 2.97, 3.23], "N": [2.72], "Ti": [2.9, 3.07]}, "next_atom_beyond_those_A": 3.52, "Voronoi_volume_A3": 19.5, "Bader_charge_e": 0.04}, "top_over_its_two_ends_eV": {"r²SCAN": [2.12, 0.53]}, "top_over_the_lowest_form_eV": {"r²SCAN": 2.4}}, {"hop": 3, "between_forms": ["C", "E"], "atoms_that_move_A": [["W", 3.16]], "W_at_the_top": {"height_A": -0.83, "neighbours_A": {"N": [2.08], "W": [2.4, 2.64], "Ti": [2.55, 2.68]}, "next_atom_beyond_those_A": 2.88, "Voronoi_volume_A3": 18.4, "Bader_charge_e": 0.16}, "top_over_its_two_ends_eV": {"r²SCAN": [2.63, 2.47]}, "top_over_the_lowest_form_eV": {"r²SCAN": 2.91}}], "lowest_route_along_[010]": {"hops_in_a_repeat": 4, "repeat_A": {"[010]": 6.34, "[-100]": 6.34}, "highest_hop": 3, "migration_barrier_eV": {"r²SCAN": 2.91, "PBEsol": 2.8, "RPBE": 2.7}}, "lowest_route_along_[-100]": {"hops_in_a_repeat": 4, "repeat_A": {"[010]": 6.34, "[-100]": 6.34}, "highest_hop": 3, "migration_barrier_eV": {"r²SCAN": 2.91, "PBEsol": 2.8, "RPBE": 2.7}}}, {"defect": "the W interstitial", "searched": {"PET-MAD": {"starts": 284, "forms": 20, "paths": 235}, "r²SCAN": {"forms": 5, "paths": 3, "further_tops_looked_at": 4}}, "forms": [{"form": "A", "W_atom_farthest_off_a_site": {"height_A": -1.24, "neighbours_A": {"N": [2.48], "Ti": [2.52], "W": [2.56, 2.57, 2.71, 2.77, 2.79, 3.0, 3.02, 3.03]}, "next_atom_beyond_those_A": 3.17, "Voronoi_volume_A3": 15.6, "from_the_nearest_W_site_A": 2.39, "Bader_charge_e": -0.02}, "host_atoms_well_off_their_sites": 1, "over_the_lowest_form_eV": {"r²SCAN": 0.0}}, {"form": "B", "W_atom_farthest_off_a_site": {"height_A": -0.64, "neighbours_A": {"N": [1.95]}, "next_atom_beyond_those_A": 2.47, "Voronoi_volume_A3": 14.4, "from_the_nearest_W_site_A": 1.58, "Bader_charge_e": 0.11}, "host_atoms_well_off_their_sites": 2, "over_the_lowest_form_eV": {"r²SCAN": 0.37}}, {"form": "C", "W_atom_farthest_off_a_site": {"height_A": -1.88, "neighbours_A": {"W": [2.54, 2.56, 2.65, 2.66, 2.67, 2.73, 2.75], "Ti": [2.86]}, "next_atom_beyond_those_A": 3.17, "Voronoi_volume_A3": 16.2, "from_the_nearest_W_site_A": 1.42, "Bader_charge_e": -0.13}, "host_atoms_well_off_their_sites": 4, "over_the_lowest_form_eV": {"r²SCAN": 2.6}}, {"form": "D", "W_atom_farthest_off_a_site": {"height_A": -1.88, "neighbours_A": {"W": [2.54, 2.56, 2.66, 2.66, 2.68, 2.72, 2.75], "Ti": [2.87]}, "next_atom_beyond_those_A": 3.19, "Voronoi_volume_A3": 16.2, "from_the_nearest_W_site_A": 1.43, "Bader_charge_e": -0.13}, "host_atoms_well_off_their_sites": 4, "over_the_lowest_form_eV": {"r²SCAN": 2.61}}], "formation_energy_eV": {"r²SCAN": 0.84, "PBEsol": 0.69, "RPBE": 0.82}, "main_hops": [{"hop": 1, "between_forms": ["C", "A"], "atoms_that_move_A": [["W", 1.4], ["W", 1.31], ["W", 1.16], ["W", 1.15]], "W_at_the_top": {"height_A": -0.75, "neighbours_A": {"N": [1.99]}, "next_atom_beyond_those_A": 2.56, "Voronoi_volume_A3": 15.4, "Bader_charge_e": 0.04}, "top": "Its higher end, as no barrier was found between the two.", "top_over_its_two_ends_eV": {"r²SCAN": [0.0, 2.6]}, "top_over_the_lowest_form_eV": {"r²SCAN": 2.6}}, {"hop": 2, "between_forms": ["D", "C"], "atoms_that_move_A": [["W", 1.26], ["W", 1.24], ["W", 1.01], ["W", 0.98]], "W_at_the_top": {"height_A": -2.01, "neighbours_A": {"W": [2.49, 2.58, 2.6, 2.66, 2.67, 2.69, 2.86, 3.1], "Ti": [3.05]}, "next_atom_beyond_those_A": 3.44, "Voronoi_volume_A3": 16.5, "Bader_charge_e": -0.18}, "top_over_its_two_ends_eV": {"r²SCAN": [0.02, 0.03]}, "top_over_the_lowest_form_eV": {"r²SCAN": 2.63}}, {"hop": 3, "between_forms": ["D", "A"], "atoms_that_move_A": [["W", 2.1], ["W", 1.71], ["W", 1.55], ["W", 1.47]], "W_at_the_top": {"height_A": -0.74, "neighbours_A": {"N": [1.99]}, "next_atom_beyond_those_A": 2.55, "Voronoi_volume_A3": 15.5, "Bader_charge_e": 0.08}, "top": "A saddle that converged only to 0.19 eV/Å.", "top_over_its_two_ends_eV": {"r²SCAN": [0.28, 2.89]}, "top_over_the_lowest_form_eV": {"r²SCAN": 2.89}}], "lowest_route_along_[010]": {"hops_in_a_repeat": 3, "repeat_A": {"[010]": 6.34, "[-100]": 6.34}, "highest_hop": 3, "migration_barrier_eV": {"r²SCAN": 2.89, "PBEsol": 2.82, "RPBE": 2.55}}, "lowest_route_along_[-100]": {"hops_in_a_repeat": 3, "repeat_A": {"[010]": 6.34, "[-100]": 6.34}, "highest_hop": 3, "migration_barrier_eV": {"r²SCAN": 2.89, "PBEsol": 2.82, "RPBE": 2.55}}}], "result": {"in the perfect crystal": {"carried_in_r²SCAN_by": "the W vacancy", "activation_energy_eV": {"r²SCAN": 5.48, "PBEsol": 5.15, "RPBE": 4.88}}, "along [010]": {"carried_in_r²SCAN_by": "the W vacancy", "activation_energy_eV": {"r²SCAN": 3.35, "PBEsol": 3.43, "RPBE": 3.04}}, "along [-100]": {"carried_in_r²SCAN_by": "the W vacancy", "activation_energy_eV": {"r²SCAN": 3.35, "PBEsol": 3.43, "RPBE": 3.04}}, "easiest_direction_less_the_perfect_crystal_eV": {"r²SCAN": -2.13, "PBEsol": -1.72, "RPBE": -1.84}, "agreement": "The methods agree on the sign. In r²SCAN, PBEsol and RPBE the activation energy is lower along the interface. They span 0.41 eV, or 19% of the largest.", "log10_rates": {"about": "The common logarithm of (kT/h) exp(−E/kT), per second, with that activation energy as E. The prefactor is assumed, and entropies and correlation are left out, so it may be off by a few powers of ten.", "at_100_C": {"easiest direction": {"r²SCAN": -32.4, "PBEsol": -33.4, "RPBE": -28.2, "spread": 5.2}, "perfect crystal": {"r²SCAN": -61.1, "PBEsol": -56.7, "RPBE": -53.0, "spread": 8.1}}, "at_400_C": {"easiest direction": {"r²SCAN": -11.9, "PBEsol": -12.5, "RPBE": -9.6, "spread": 2.9}, "perfect crystal": {"r²SCAN": -27.9, "PBEsol": -25.4, "RPBE": -23.4, "spread": 4.5}}}}, "structures": {"of": "the W vacancy, at the interface, relaxed in r²SCAN", "cell_A": [[6.3378, 6.3378, 0.0], [-6.3378, 6.3378, 0.0], [-0.3245, -0.1591, 23.2528]], "interface_at_z_A": 11.63, "symbols": "Ti N Ti N Ti N Ti N Ti N Ti N Ti N Ti N Ti N W W W W W W W W Ti N Ti N Ti N Ti N Ti N Ti N Ti N Ti N Ti N Ti N Ti N Ti N Ti N Ti N Ti N Ti N Ti N Ti N Ti N Ti N Ti N Ti N Ti N Ti N Ti N Ti N Ti N W W W W W W W W W W W W W W W W W W W W W W W W W W W W W W W W W W W W W W W W W W W W W W W W W W W W W W W W W W W W W W", "lowest_form_A": [[6.41, -4.27, 19.05], [-0.03, -0.02, 19.1], [2.07, -0.14, 19.0], [2.14, -2.21, 19.09], [4.22, -2.2, 18.96], [4.22, -4.28, 18.87], [10.56, -0.16, 19.13], [4.22, 4.1, 19.36], [6.41, 4.2, 19.0], [6.3, 1.95, 19.12], [8.38, 2.06, 19.04], [8.47, -0.02, 19.1], [8.36, -2.13, 18.97], [2.14, 1.96, 19.13], [4.22, 2.05, 19.14], [4.22, -0.14, 18.91], [6.37, -0.15, 19.0], [6.3, -2.21, 19.07], [5.82, -5.66, 21.23], [5.84, -2.35, 21.23], [2.57, -2.35, 21.23], [2.66, 0.99, 21.28], [9.19, -2.43, 21.35], [8.93, 0.67, 21.23], [5.76, 1.0, 21.26], [5.55, 3.93, 21.37], [6.48, 2.1, 12.73], [6.34, -0.04, 12.58], [8.41, -0.17, 12.72], [8.52, -2.21, 12.63], [4.29, 4.13, 12.81], [4.27, 2.05, 12.82], [4.29, -0.17, 12.71], [4.28, -2.21, 12.67], [6.34, -2.2, 12.59], [6.34, -4.37, 12.58], [2.07, 2.1, 12.72], [2.24, -0.04, 12.58], [2.21, -2.21, 12.57], [8.58, 1.97, 12.58], [4.29, -4.24, 12.7], [10.61, -0.13, 12.81], [0.14, -0.18, 12.74], [6.38, 4.13, 12.65], [6.35, -0.08, 14.74], [6.37, -2.21, 14.71], [8.48, -2.21, 14.8], [2.14, 2.02, 14.82], [4.25, 1.99, 14.78], [4.26, -0.1, 14.79], [4.26, -2.2, 14.79], [4.26, -4.31, 14.79], [6.36, -4.33, 14.73], [0.04, -0.09, 14.82], [2.17, -0.08, 14.74], [2.15, -2.2, 14.72], [8.51, 2.01, 14.74], [8.48, -0.09, 14.82], [10.59, -0.06, 14.77], [4.26, 4.13, 14.87], [6.38, 4.13, 14.81], [6.38, 2.02, 14.82], [6.34, -2.22, 16.89], [6.36, -4.32, 16.91], [2.15, 2.01, 16.97], [2.12, -0.09, 16.9], [4.24, -0.04, 16.95], [4.24, -2.21, 16.89], [4.24, -4.36, 16.96], [10.58, -0.11, 16.96], [-0.01, -0.06, 16.95], [6.35, 4.13, 16.93], [2.13, -2.22, 16.9], [8.45, 2.02, 16.9], [8.49, -0.06, 16.95], [8.47, -2.21, 16.92], [4.24, 4.12, 17.0], [4.24, 2.04, 16.98], [6.32, 2.01, 16.97], [6.35, -0.09, 16.9], [7.34, -3.94, 22.77], [7.34, -0.78, 22.76], [4.19, -0.78, 22.74], [4.19, 2.37, 22.91], [10.52, -0.75, 22.85], [4.19, -3.96, 22.73], [7.37, 2.4, 22.78], [1.03, -0.79, 22.76], [9.23, -2.2, 1.16], [9.24, 0.97, 1.14], [6.09, 0.95, 1.15], [6.09, 4.14, 1.17], [6.08, -5.36, 1.14], [6.07, -2.2, 1.13], [2.92, -2.2, 1.14], [2.9, 0.95, 1.15], [10.81, -0.61, 2.74], [4.47, -3.79, 2.7], [7.65, 2.55, 2.72], [1.31, -0.62, 2.73], [7.64, -3.79, 2.72], [7.64, -0.62, 2.72], [4.47, -0.63, 2.7], [4.47, 2.54, 2.76], [9.21, 0.96, 4.32], [2.87, -2.21, 4.32], [6.04, 4.13, 4.31], [6.04, -5.37, 4.32], [6.04, -2.21, 4.31], [6.04, 0.96, 4.32], [2.87, 0.96, 4.32], [9.21, -2.21, 4.31], [4.44, -3.79, 5.87], [4.44, -0.62, 5.87], [1.27, -0.62, 5.91], [7.61, -3.79, 5.9], [7.61, -0.62, 5.9], [7.6, 2.55, 5.91], [4.44, 2.55, 5.92], [10.78, -0.62, 5.92], [6.01, -2.2, 7.49], [6.0, 0.95, 7.49], [2.84, 0.95, 7.49], [9.18, -2.21, 7.46], [9.18, 0.98, 7.49], [2.83, -2.21, 7.5], [6.0, 4.13, 7.46], [6.0, -5.36, 7.49], [7.58, -0.64, 9.1], [7.56, 2.57, 9.12], [4.4, 2.53, 9.1], [10.74, -0.61, 9.1], [4.4, -3.76, 9.02], [4.4, -0.65, 9.02], [1.22, -0.65, 9.12], [7.58, -3.77, 9.11], [9.17, 1.13, 10.58], [5.98, 4.13, 10.54], [5.93, -5.16, 10.58], [5.93, 0.75, 10.58], [2.83, 0.79, 10.58], [9.09, -2.21, 10.55]], "top_of_the_easiest_route_A": [[6.41, -4.27, 19.05], [-0.03, -0.02, 19.1], [2.07, -0.14, 19.0], [2.14, -2.21, 19.09], [4.22, -2.2, 18.96], [4.22, -4.28, 18.87], [10.56, -0.16, 19.13], [4.22, 4.1, 19.36], [6.41, 4.2, 19.0], [6.3, 1.95, 19.12], [8.38, 2.06, 19.04], [8.47, -0.02, 19.1], [8.36, -2.13, 18.97], [2.14, 1.96, 19.13], [4.22, 2.05, 19.14], [4.22, -0.14, 18.91], [6.37, -0.15, 19.0], [6.3, -2.21, 19.07], [5.82, -5.66, 21.23], [5.84, -2.35, 21.23], [2.57, -2.35, 21.23], [2.66, 0.99, 21.28], [9.19, -2.43, 21.35], [8.93, 0.67, 21.23], [5.76, 1.0, 21.26], [5.55, 3.93, 21.37], [6.08, 1.96, 12.75], [6.24, -0.17, 12.7], [8.38, -0.22, 12.76], [8.4, -2.25, 12.56], [4.18, 4.08, 12.8], [4.05, 1.86, 12.6], [4.19, -0.24, 12.71], [4.06, -2.29, 12.54], [6.25, -2.24, 12.6], [6.23, -4.43, 12.56], [1.96, 2.01, 12.73], [2.01, -0.15, 12.77], [1.93, -2.28, 12.79], [8.31, 1.92, 12.72], [4.12, -4.43, 12.56], [10.46, -0.16, 12.82], [-0.15, -0.2, 12.81], [6.21, 4.07, 12.7], [6.27, -0.14, 14.8], [6.27, -2.26, 14.7], [8.39, -2.26, 14.8], [2.03, 1.98, 14.82], [4.12, 1.94, 14.78], [4.16, -0.16, 14.79], [4.14, -2.27, 14.71], [4.16, -4.36, 14.72], [6.25, -4.37, 14.72], [-0.08, -0.14, 14.86], [2.07, -0.12, 14.79], [2.04, -2.26, 14.83], [8.39, 1.95, 14.75], [8.37, -0.15, 14.83], [10.47, -0.12, 14.84], [4.15, 4.08, 14.86], [6.25, 4.07, 14.85], [6.26, 1.96, 14.85], [6.28, -2.25, 16.88], [6.31, -4.34, 16.9], [2.11, 1.99, 16.96], [2.07, -0.12, 16.93], [4.19, -0.07, 16.94], [4.19, -2.23, 16.87], [4.2, -4.37, 16.97], [10.53, -0.13, 16.98], [-0.07, -0.08, 16.96], [6.29, 4.11, 16.95], [2.09, -2.25, 16.92], [8.4, 2.0, 16.92], [8.44, -0.08, 16.96], [8.41, -2.23, 16.92], [4.19, 4.09, 17.01], [4.18, 2.01, 16.96], [6.26, 1.98, 16.97], [6.3, -0.12, 16.92], [7.39, -3.92, 22.77], [7.4, -0.76, 22.76], [4.25, -0.75, 22.73], [4.24, 2.39, 22.91], [10.58, -0.72, 22.84], [4.24, -3.93, 22.73], [7.43, 2.42, 22.76], [1.09, -0.75, 22.76], [9.34, -2.15, 1.16], [9.35, 1.03, 1.13], [6.19, 1.0, 1.14], [6.2, 4.19, 1.16], [6.18, -5.32, 1.13], [6.17, -2.15, 1.13], [3.03, -2.15, 1.12], [3.0, 1.0, 1.15], [10.97, -0.54, 2.73], [4.63, -3.71, 2.69], [7.8, 2.62, 2.7], [1.46, -0.55, 2.71], [7.79, -3.72, 2.71], [7.8, -0.55, 2.7], [4.63, -0.55, 2.69], [4.63, 2.62, 2.75], [9.41, 1.06, 4.3], [3.08, -2.1, 4.28], [6.24, 4.23, 4.3], [6.24, -5.28, 4.29], [6.24, -2.11, 4.3], [6.25, 1.06, 4.3], [3.08, 1.06, 4.3], [9.41, -2.11, 4.3], [4.7, -3.67, 5.87], [4.71, -0.49, 5.87], [1.52, -0.49, 5.89], [7.86, -3.68, 5.88], [7.86, -0.5, 5.86], [7.86, 2.67, 5.84], [4.7, 2.66, 5.91], [11.02, -0.5, 5.89], [6.3, -2.06, 7.48], [6.32, 1.11, 7.5], [3.15, 1.1, 7.48], [9.47, -2.08, 7.45], [9.49, 1.09, 7.46], [3.18, -2.02, 7.42], [6.27, 4.31, 7.44], [6.29, -5.25, 7.45], [7.97, -0.46, 9.02], [7.96, 2.83, 8.86], [4.77, 2.7, 9.13], [11.06, -0.46, 9.12], [4.76, -3.67, 9.08], [4.76, -0.45, 9.06], [1.59, -0.45, 9.06], [7.89, -3.63, 9.03], [7.65, 1.46, 10.8], [3.32, -2.04, 10.54], [6.36, 4.27, 10.55], [6.39, -5.1, 10.54], [3.24, 1.12, 10.58], [9.24, -2.07, 10.52]]}, "notes_on_the_results": {"doubts": ["For the W interstitial, at the interface: its highest hop along [010] moves 4 atoms at once, by 6.8 Å in all, in a cell only 9.0 Å wide, so its barrier may depend on that width.", "For the W interstitial, at the interface: its highest hop along [-100] moves 4 atoms at once, by 6.8 Å in all, in a cell only 9.0 Å wide, so its barrier may depend on that width."]}, "run_times": ["search for forms and paths on the learned potential PET-MAD, 3 runs (129 to 144 atoms): 25 to 4,306 s each on 16 vCPUs (AMD EPYC).", "r²SCAN relaxations of forms, paths and saddles in the DFT code, 33 runs (127 to 144 atoms): 221 to 17,200 s each on 8 vCPUs (AMD EPYC, Intel Xeon).", "search for forms and paths on the learned potential PET-MAD, 17 runs (127 to 144 atoms): 3 to 5,157 s each on 8 vCPUs (AMD EPYC, Intel Xeon).", "r²SCAN single point, with a search for lower electronic states, in the DFT code, 21 runs (129 to 144 atoms): 33 to 91 s each on one H100.", "PBEsol stresses of the perfect crystal, for its lattice, in the DFT code (1 atoms): 4 s on 16 vCPUs (AMD EPYC).", "PBEsol single point, with a search for lower electronic states, in the DFT code, 9 runs (127 to 144 atoms): 15 to 43 s each on one H100.", "RPBE stresses of the perfect crystal, for its lattice, in the DFT code (1 atoms): 5 s on 16 vCPUs (AMD EPYC).", "RPBE single point, with a search for lower electronic states, in the DFT code, 9 runs (127 to 144 atoms): 15 to 30 s each on one H100.", "r²SCAN single point, with a search for lower electronic states, in the DFT code, 4 runs (127 to 143 atoms): 683 to 775 s each on 16 vCPUs (Intel Xeon, Intel Xeon 6975P-C).", "PBEsol single point, with a search for lower electronic states, in the DFT code, 2 runs (128 to 143 atoms): 151 to 383 s each on 16 vCPUs (Intel Xeon).", "RPBE single point, with a search for lower electronic states, in the DFT code, 2 runs (128 to 143 atoms): 161 to 358 s each on 16 vCPUs (AMD EPYC 9R45, Intel Xeon).", "r²SCAN relaxations of forms, paths and saddles in the DFT code (129 atoms): 42 s on one H100."]}